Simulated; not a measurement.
{"reaction": "Rh(hfac)(CO)2 + HN(CH3)2 → Rh(N(CH3)2)(CO)2 + Hhfac", "what": "Protolysis in the gas: the N(CH3)2 of HN(CH3)2 takes the place of hfac on Rh, and that leaves with its H.", "abbreviations": {"Hhfac": "hexafluoroacetylacetone (enol), C5H2O2F6", "hfac": "hexafluoroacetylacetonate, C5HO2F6"}, "about": "One reaction of two uncharged molecules in the gas. The first is a precursor for atomic layer or chemical vapour deposition, a fragment of one or the product of its earlier exchanges, and the other a co-reactant, etchant, by-product or radical that it may meet. Such reactions run where doses overlap, and are only analogues of those on a surface. The reaction was listed by rule, so the same pair may react faster in another way, and its molecules may never have been made. Each is taken as a monomer, though some, such as BH3 and many of Al's, dimerise. Formulas show which atoms are joined, and no multiple bonds.", "method": {"program": "PySCF 2.15.1, in Gaussian basis sets with density fitting. Elements beyond Kr have scalar-relativistic core potentials, and lighter ones no relativity.", "search": "The learned potential OrbMol-v2 searched each molecule's shapes, conformers and spins. It sought the path from random guesses with the bonds half made, and by drawing the free molecules together, and followed each saddle down on both sides. Isomers of one complex are taken to interconvert freely.", "structures": "The lowest few forms of each molecule and the lowest path's saddles were relaxed in ωB97X-D3(BJ), in def2-TZVP with def2-SVP on C and H. So were that path's intermediates, and the reactants' complex and the deepest one where the potential binds them by over 34 kJ/mol, in one whole spin. That functional also gave the harmonic vibrations (by finite differences), the dipoles, the Mayer bond orders and the Hirshfeld charges, whose free atoms are spherical, spin-restricted Hartree–Fock ones.", "energies": "Single points on those structures in def2-TZVPD, with no counterpoise correction. ωB97M-V is the main method, and each molecule has the spin that is lowest in it. Open shells are unrestricted, and so is a singlet saddle, pair's complex or molecule with a partly filled d shell, where ωB97X-D3(BJ) finds that lower. Those states were tested for stability only in that functional, from which the others start. The d⁰ molecules of Cr, Ru and Os were tested too, unless a doubt says otherwise, but are taken as open shells only where all four functionals prefer that by 8 kJ/mol or more, since exact exchange favours it. Other singlet molecules are restricted and untested. r²SCAN has no exact exchange, and usually puts barriers too low. Spin–orbit coupling is left out, but for the levels of free O, OH and halogen atoms, which are from separate first-order PBE0 runs in our DFT code.", "thermal_terms": "Ideal gases at 1 bar, of rigid rotors with unscaled harmonic vibrations, each in one conformer. The entropy of modes under about 100 cm⁻¹ is damped by Grimme's formula. All the methods share these terms.", "rates": "Transition-state theory from the free reactants over each saddle, with Eckart's tunnelling. That is in series with their meeting, as hard spheres 5 Å across, and with the products' parting, by detailed balance with such a meeting (or for a single product, with its falling apart at kT/h). They're forward rates, in the limit of high pressure, with any complex in a steady state. An error of 10 kJ/mol changes one eightfold at 300 °C. The shared entropies' error can be tenfold too, and isn't in the spread."}, "known_errors": ["Against measurements on small molecules, ωB97M-V missed three of our five marks. Its reaction enthalpies are off by 7 kJ/mol on average (8%) in 27 cases with no transition metal, which passed, and by 20 (24%) in 14 with one, which missed. Its 16 rates of abstraction are off threefold on average, which passed. Its 12 other rates are off twentyfold, and their changes between like cases by 106%, which missed. The worst are its only two of transition metals: Ti(NMe2)4 with NH3 is ten million times too slow, for no known reason, and Fe(CO)4 with H2, which changes spin, 20,000 times too fast. Its 20 activation energies are off by 7 kJ/mol (42%), which missed. In that order CCSD(T), which lacks that Ti case, is off by 6%, 16%, elevenfold, eightfold and 21%. Four more cases have no calculated rate. Nearly all the rates are of silanes and germanes, and none is of Mo, W, Ru, Rh or Ir, nor of an exchange between centres, a silylation, an addition to an oxo or a transfer of O.", "In 47 random cases with a rate, most of them small, a separate search from other random starts gave one over ten times higher in 1 (2%), by 300,000 times, and over ten times lower in 2.", "DFT refines only the potential's lowest saddle for a stage, unless that fails. "], "molecules": {"Rh(hfac)(CO)2": {"spin": "singlet", "reacting_bonds": ["Rh–O 2.05 Å, order 0.37; summed over that group's 2 donor atoms, 0.74"], "charges_e": ["Rh +0.25"], "dipole_D": 1.22, "symmetry_number": 2}, "HN(CH3)2": {"spin": "singlet", "reacting_bonds": ["H–N 1.01 Å, order 0.98"], "dipole_D": 1.07, "symmetry_number": 1}, "Rh(N(CH3)2)(CO)2": {"spin": "singlet", "reacting_bonds": ["Rh–N 1.91 Å, order 0.80"], "charges_e": ["Rh +0.22"], "dipole_D": 1.55, "symmetry_number": 1}, "Hhfac": {"spin": "singlet", "reacting_bonds": ["H–O 0.99 Å, order 0.88"], "dipole_D": 0.63, "symmetry_number": 1}}, "reaction_enthalpy_at_298_K_kJ_mol": {"ωB97M-V": 159.7, "PW6B95-D3(BJ)": 149.3, "PBE0-D3(BJ)": 139.8, "r²SCAN-D4": 135.5, "range": "24.2 kJ/mol, 17% of their mean size", "signs": "agree"}, "of_which_zero_point_kJ_mol": -3.1, "reaction_entropy_at_298_K_J_mol_K": 30.2, "ωB97M-V_reaction_free_energy_at_1_bar_kJ_mol": {"100 °C": 148.3, "200 °C": 145.2, "300 °C": 142.0, "400 °C": 138.9}, "paths": [{"whole_spin": "singlet", "tries": 64, "path": "The lowest found. A lower one may exist.", "stages": [{"no_barrier": "On the potential the free products can fall together into the reactants' complex with no barrier. ωB97X-D3(BJ) single points at 26 places on that approach, from +3 to -219 kJ/mol over those molecules in their lowest spins, show none over 4 kJ/mol, though one between two of them wouldn't show, and that functional and basis tend to bind more than ωB97M-V does."}], "lowest_complexes_found": [{"what": "the reactants' complex", "enthalpy_over_the_free_reactants_at_298_K_kJ_mol": {"ωB97M-V": -43.5, "PW6B95-D3(BJ)": -37.0, "PBE0-D3(BJ)": -39.7, "r²SCAN-D4": -42.8, "range": "6.5 kJ/mol, 16% of their mean size", "signs": "agree"}, "entropy_at_298_K_J_mol_K": -161.7, "parting": ["Rh–O 2.08 Å, order 0.33; summed over that group's 2 donor atoms, 0.40", "H–N 1.02 Å, order 0.92"], "forming": ["Rh–N 2.12 Å, order 0.41", "H–O 2.17 Å, order 0.03"], "charge_on_the_first_reactants_atoms_e": -0.25}]}], "rates": {"no_saddle": "The methods enter only by the reaction's free energy, so their agreement says nothing of the rate's error.", "°C": [100, 200, 300, 400], "log10_rate_constant_cm3_per_molecule_and_s": {"ωB97M-V": [-30.4, -25.6, -22.5, -20.3], "PW6B95-D3(BJ)": [-29.0, -24.5, -21.6, -19.5], "PBE0-D3(BJ)": [-27.6, -23.4, -20.7, -18.8], "r²SCAN-D4": [-27.0, -23.0, -20.3, -18.4], "range": [3.4, 2.6, 2.2, 1.9]}, "ωB97M-V_log10_chance_per_collision": [-21.0, -16.2, -13.1, -11.0], "ωB97M-V_limited_at_300_°C_by": "the products' parting, so this is only a ceiling, and the need to line up can make the real rate far lower"}, "run_times": ["search over shapes, conformers and spins, with the learned potential OrbMol-v2, 4 runs (10 to 19 atoms): 25 to 76 s each on 4 vCPUs (AMD EPYC, Intel Xeon).", "ωB97X-D3(BJ) relaxations and vibrations, and single points in four functionals, in PySCF (19 atoms): 2,607 s on 32 vCPUs (Intel Xeon).", "ωB97X-D3(BJ) relaxations and vibrations, and single points in four functionals, in PySCF (10 atoms): 95 s on 4 vCPUs (AMD EPYC).", "ωB97X-D3(BJ) relaxations and vibrations, and single points in four functionals, in PySCF (14 atoms): 1,652 s on 8 vCPUs (AMD EPYC).", "ωB97X-D3(BJ) relaxations and vibrations, and single points in four functionals, in PySCF (15 atoms): 933 s on 16 vCPUs (Intel Xeon).", "search for a reaction's path, with the learned potential OrbMol-v2 (29 atoms): 1,453 s on 16 vCPUs (AMD EPYC).", "ωB97X-D3(BJ) single points along a path, in PySCF (29 atoms): 7,118 s on 32 vCPUs (AMD EPYC).", "ωB97X-D3(BJ) relaxation of a complex, its vibrations, and single points in four functionals, in PySCF (29 atoms): 16,023 s on 32 vCPUs (AMD EPYC)."]}